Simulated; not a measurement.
{"series": "Wet etching by H₂F₃⁻, with 3 further water molecules: Ge(SiH₃)–SiH₃, with H or OH on the centre", "what_changes": "the number of OH groups on the centre", "about": "These values are gathered from the members' own records, and the series may have further members that aren't given here. A pair of members is compared in the methods that have both. The methods disagree on it if two put it in opposite orders, each by more than any stated margin, and it's otherwise too close to tell if one is within that margin. Signs are counted likewise. A percentage is null where the mean size is within the margin. Agreement between methods doesn't show that they're right.", "quantities": [{"quantity": "the free-energy barrier at 25 °C, in kJ/mol, as the largest rise from the separate reactants, their complex or an intermediate", "methods_and_checks": ["Each cluster is a free molecule, whose name gives the bond that breaks after a dash, or as atoms 1 and 2 of its SMILES, and one step's rate isn't a film's etch rate. The functionals' values are def2-TZVPD single points by PySCF 2.15.1, in SMD water unless another continuum is named, on B3LYP-D4's structures, which a learned potential proposed, and with B3LYP-D4's vibrations. Any CCSD(T) is Psi4 1.11's DLPNO, with MP2's correction to the basis limit and ωB97M-V's solvation. The separate reactants are the cluster alone, and the etchant with its waters, each at 1 mol/L but for water, which is pure. Every method's barrier is along the path whose top is the lowest found by ωB97M-V, though it may start from a minimum beside that path, and every method's highest free energy is on that same path, which needn't be the lowest by the other methods. These calculations missed their check against measurements. ωB97M-V's barriers are 13 kJ/mol (17%) off on average for molecules in water, and order 49 of 53 clearly different pairs rightly, but its differences are about as far off as the measured ones are large. Against films' etch rates it's 27 kJ/mol (30%) off for Si, Ge and their compounds, and 44 (54%) too low for metals' oxides. It orders only 24 of 35 clear pairs of films rightly, and wrongly makes nitride faster than silica in dilute HF, and Ge slower than Si in H₂O₂."], "members": [{"member": "GeH₂(SiH₃)–SiH₃", "note": "Direct.", "ωB97M-V": 168.8, "PBE0-D3(BJ)": 172.2, "r²SCAN-D4": 160.7, "LC-ωPBE-D3(BJ)": 181.5, "ωB97M-V in C-PCM": 179.9}, {"member": "Ge(SiH₃)(OH)₂–SiH₃", "note": "Direct.", "ωB97M-V": 136.7, "PBE0-D3(BJ)": 136.9, "r²SCAN-D4": 126.6, "LC-ωPBE-D3(BJ)": 155.4, "ωB97M-V in C-PCM": 142.5}], "agreement": {"margin": 4.0, "all methods": {"on_each_member's_sign": {"agree": 2, "disagree": 0}, "on_each_pair's_order": {"agree": 1, "disagree": 0}}, "PBE0-D3(BJ) against ωB97M-V": {"on_each_member's_sign": {"agree": 2, "disagree": 0}, "on_each_pair's_order": {"agree": 1, "disagree": 0}, "mean_difference": 1.8, "mean_absolute_difference_as_percent_of_the_mean_size": 1.2, "mean_absolute_difference_in_changes_between_members_as_percent_of_their_mean_size": 10.0}, "r²SCAN-D4 against ωB97M-V": {"on_each_member's_sign": {"agree": 2, "disagree": 0}, "on_each_pair's_order": {"agree": 1, "disagree": 0}, "mean_difference": -9.1, "mean_absolute_difference_as_percent_of_the_mean_size": 6.0, "mean_absolute_difference_in_changes_between_members_as_percent_of_their_mean_size": 6.2}, "LC-ωPBE-D3(BJ) against ωB97M-V": {"on_each_member's_sign": {"agree": 2, "disagree": 0}, "on_each_pair's_order": {"agree": 1, "disagree": 0}, "mean_difference": 15.7, "mean_absolute_difference_as_percent_of_the_mean_size": 10.3, "mean_absolute_difference_in_changes_between_members_as_percent_of_their_mean_size": 18.7}, "ωB97M-V in C-PCM against ωB97M-V": {"on_each_member's_sign": {"agree": 2, "disagree": 0}, "on_each_pair's_order": {"agree": 1, "disagree": 0}, "mean_difference": 8.45, "mean_absolute_difference_as_percent_of_the_mean_size": 5.5, "mean_absolute_difference_in_changes_between_members_as_percent_of_their_mean_size": 16.5}}}, {"quantity": "the path's highest free energy above the separate reactants at 25 °C, in kJ/mol", "methods_and_checks": ["Each cluster is a free molecule, whose name gives the bond that breaks after a dash, or as atoms 1 and 2 of its SMILES, and one step's rate isn't a film's etch rate. The functionals' values are def2-TZVPD single points by PySCF 2.15.1, in SMD water unless another continuum is named, on B3LYP-D4's structures, which a learned potential proposed, and with B3LYP-D4's vibrations. Any CCSD(T) is Psi4 1.11's DLPNO, with MP2's correction to the basis limit and ωB97M-V's solvation. The separate reactants are the cluster alone, and the etchant with its waters, each at 1 mol/L but for water, which is pure. Every method's barrier is along the path whose top is the lowest found by ωB97M-V, though it may start from a minimum beside that path, and every method's highest free energy is on that same path, which needn't be the lowest by the other methods. These calculations missed their check against measurements. ωB97M-V's barriers are 13 kJ/mol (17%) off on average for molecules in water, and order 49 of 53 clearly different pairs rightly, but its differences are about as far off as the measured ones are large. Against films' etch rates it's 27 kJ/mol (30%) off for Si, Ge and their compounds, and 44 (54%) too low for metals' oxides. It orders only 24 of 35 clear pairs of films rightly, and wrongly makes nitride faster than silica in dilute HF, and Ge slower than Si in H₂O₂."], "members": [{"member": "GeH₂(SiH₃)–SiH₃", "ωB97M-V": 168.8, "PBE0-D3(BJ)": 172.2, "r²SCAN-D4": 160.7, "LC-ωPBE-D3(BJ)": 181.5, "ωB97M-V in C-PCM": 179.9}, {"member": "Ge(SiH₃)(OH)₂–SiH₃", "ωB97M-V": 136.7, "PBE0-D3(BJ)": 136.9, "r²SCAN-D4": 126.6, "LC-ωPBE-D3(BJ)": 155.4, "ωB97M-V in C-PCM": 142.5}], "agreement": {"margin": 4.0, "all methods": {"on_each_member's_sign": {"agree": 2, "disagree": 0}, "on_each_pair's_order": {"agree": 1, "disagree": 0}}, "PBE0-D3(BJ) against ωB97M-V": {"on_each_member's_sign": {"agree": 2, "disagree": 0}, "on_each_pair's_order": {"agree": 1, "disagree": 0}, "mean_difference": 1.8, "mean_absolute_difference_as_percent_of_the_mean_size": 1.2, "mean_absolute_difference_in_changes_between_members_as_percent_of_their_mean_size": 10.0}, "r²SCAN-D4 against ωB97M-V": {"on_each_member's_sign": {"agree": 2, "disagree": 0}, "on_each_pair's_order": {"agree": 1, "disagree": 0}, "mean_difference": -9.1, "mean_absolute_difference_as_percent_of_the_mean_size": 6.0, "mean_absolute_difference_in_changes_between_members_as_percent_of_their_mean_size": 6.2}, "LC-ωPBE-D3(BJ) against ωB97M-V": {"on_each_member's_sign": {"agree": 2, "disagree": 0}, "on_each_pair's_order": {"agree": 1, "disagree": 0}, "mean_difference": 15.7, "mean_absolute_difference_as_percent_of_the_mean_size": 10.3, "mean_absolute_difference_in_changes_between_members_as_percent_of_their_mean_size": 18.7}, "ωB97M-V in C-PCM against ωB97M-V": {"on_each_member's_sign": {"agree": 2, "disagree": 0}, "on_each_pair's_order": {"agree": 1, "disagree": 0}, "mean_difference": 8.45, "mean_absolute_difference_as_percent_of_the_mean_size": 5.5, "mean_absolute_difference_in_changes_between_members_as_percent_of_their_mean_size": 16.5}}}]}